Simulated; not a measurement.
{"series": "Wet etching by OH⁻, with 3 further water molecules: Si–OSiH₃, with OH or CH₃ on the centre", "what_changes": "the number of CH₃ groups on the centre", "about": "These values are gathered from the members' own records, and the series may have further members that aren't given here. A pair of members is compared in the methods that have both. The methods disagree on it if two put it in opposite orders, each by more than any stated margin, and it's otherwise too close to tell if one is within that margin. Signs are counted likewise. A percentage is null where the mean size is within the margin. Agreement between methods doesn't show that they're right.", "quantities": [{"quantity": "the free-energy barrier at 25 °C, in kJ/mol, as the largest rise from the separate reactants, their complex or an intermediate", "methods_and_checks": ["Each cluster is a free molecule, whose name gives the bond that breaks after a dash, or as atoms 1 and 2 of its SMILES, and one step's rate isn't a film's etch rate. The functionals' values are def2-TZVPD single points by PySCF 2.15.1, in SMD water unless another continuum is named, on B3LYP-D4's structures, which a learned potential proposed, and with B3LYP-D4's vibrations. Any CCSD(T) is Psi4 1.11's DLPNO, with MP2's correction to the basis limit and ωB97M-V's solvation. The separate reactants are the cluster alone, and the etchant with its waters, each at 1 mol/L but for water, which is pure. Every method's barrier is along the path whose top is the lowest found by ωB97M-V, though it may start from a minimum beside that path, and every method's highest free energy is on that same path, which needn't be the lowest by the other methods. These calculations missed their check against measurements. ωB97M-V's barriers are 13 kJ/mol (17%) off on average for molecules in water, and order 49 of 53 clearly different pairs rightly, but its differences are about as far off as the measured ones are large. Against films' etch rates it's 27 kJ/mol (30%) off for Si, Ge and their compounds, and 44 (54%) too low for metals' oxides. It orders only 24 of 35 clear pairs of films rightly, and wrongly makes nitride faster than silica in dilute HF, and Ge slower than Si in H₂O₂.", "Water's own path also runs in such a bath, so a barrier above water's doesn't mean that this etchant slows the step."], "members": [{"member": "Si(OH)₃–OSiH₃", "note": "Associative.", "ωB97M-V": 55.4, "PBE0-D3(BJ)": 64.0, "LC-ωPBE-D3(BJ)": 59.8, "ωB97M-V in C-PCM": 52.2}, {"member": "Si(CH₃)(OH)₂–OSiH₃", "note": "Associative.", "ωB97M-V": 62.5, "PBE0-D3(BJ)": 69.9, "r²SCAN-D4": 63.1, "LC-ωPBE-D3(BJ)": 69.0, "CCSD(T)": 66.7, "ωB97M-V in C-PCM": 57.1}, {"member": "Si(CH₃)₂(OH)–OSiH₃", "note": "Associative.", "ωB97M-V": 61.2, "PBE0-D3(BJ)": 69.5, "r²SCAN-D4": 62.7, "LC-ωPBE-D3(BJ)": 67.0, "CCSD(T)": 67.8, "ωB97M-V in C-PCM": 61.5}, {"member": "Si(CH₃)₃–OSiH₃", "note": "Associative.", "ωB97M-V": 71.2, "PBE0-D3(BJ)": 77.8, "r²SCAN-D4": 70.6, "LC-ωPBE-D3(BJ)": 80.1, "CCSD(T)": 76.5, "ωB97M-V in C-PCM": 69.5}]}, {"quantity": "the path's highest free energy above the separate reactants at 25 °C, in kJ/mol", "methods_and_checks": ["Each cluster is a free molecule, whose name gives the bond that breaks after a dash, or as atoms 1 and 2 of its SMILES, and one step's rate isn't a film's etch rate. The functionals' values are def2-TZVPD single points by PySCF 2.15.1, in SMD water unless another continuum is named, on B3LYP-D4's structures, which a learned potential proposed, and with B3LYP-D4's vibrations. Any CCSD(T) is Psi4 1.11's DLPNO, with MP2's correction to the basis limit and ωB97M-V's solvation. The separate reactants are the cluster alone, and the etchant with its waters, each at 1 mol/L but for water, which is pure. Every method's barrier is along the path whose top is the lowest found by ωB97M-V, though it may start from a minimum beside that path, and every method's highest free energy is on that same path, which needn't be the lowest by the other methods. These calculations missed their check against measurements. ωB97M-V's barriers are 13 kJ/mol (17%) off on average for molecules in water, and order 49 of 53 clearly different pairs rightly, but its differences are about as far off as the measured ones are large. Against films' etch rates it's 27 kJ/mol (30%) off for Si, Ge and their compounds, and 44 (54%) too low for metals' oxides. It orders only 24 of 35 clear pairs of films rightly, and wrongly makes nitride faster than silica in dilute HF, and Ge slower than Si in H₂O₂.", "Water's own path also runs in such a bath, so a barrier above water's doesn't mean that this etchant slows the step."], "members": [{"member": "Si(OH)₃–OSiH₃", "ωB97M-V": 37.4, "PBE0-D3(BJ)": 42.7, "LC-ωPBE-D3(BJ)": 46.1, "CCSD(T)": 41.6, "ωB97M-V in C-PCM": 31.7}, {"member": "Si(CH₃)(OH)₂–OSiH₃", "ωB97M-V": 49.0, "PBE0-D3(BJ)": 54.3, "r²SCAN-D4": 45.8, "LC-ωPBE-D3(BJ)": 57.7, "CCSD(T)": 52.9, "ωB97M-V in C-PCM": 43.3}, {"member": "Si(CH₃)₂(OH)–OSiH₃", "ωB97M-V": 58.1, "PBE0-D3(BJ)": 64.5, "r²SCAN-D4": 55.5, "LC-ωPBE-D3(BJ)": 67.0, "CCSD(T)": 62.6, "ωB97M-V in C-PCM": 57.2}, {"member": "Si(CH₃)₃–OSiH₃", "ωB97M-V": 71.2, "PBE0-D3(BJ)": 77.8, "r²SCAN-D4": 70.6, "LC-ωPBE-D3(BJ)": 80.1, "CCSD(T)": 76.5, "ωB97M-V in C-PCM": 69.5}]}]}